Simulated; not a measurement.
{"reaction": "MoO2Cl2 + SiCl(CH3)3 → MoO(Si(CH3)3(O))Cl3", "what": "Addition in the gas: the Si–Cl bond of SiCl(CH3)3 adds across Mo=O, with Cl going to Mo.", "abbreviations": {"Si(CH3)3(O)": "trimethylsiloxide, bound by O"}, "about": "One reaction of two uncharged molecules in the gas. The first is a precursor for atomic layer or chemical vapour deposition, a fragment of one or the product of its earlier exchanges, and the other a co-reactant, etchant, by-product or radical that it may meet. Such reactions run where doses overlap, and are only analogues of those on a surface. The reaction was listed by rule, so the same pair may react faster in another way, and its molecules may never have been made. Each is taken as a monomer, though some, such as BH3 and many of Al's, dimerise. Formulas show which atoms are joined, and no multiple bonds.", "method": {"program": "PySCF 2.15.1, in Gaussian basis sets with density fitting. Elements beyond Kr have scalar-relativistic core potentials, and lighter ones no relativity.", "search": "The learned potential OrbMol-v2 searched each molecule's shapes, conformers and spins. It sought the path from random guesses with the bonds half made, and by drawing the free molecules together, and followed each saddle down on both sides. Isomers of one complex are taken to interconvert freely.", "structures": "The lowest few forms of each molecule and the lowest path's saddles were relaxed in ωB97X-D3(BJ), in def2-TZVP with def2-SVP on C and H. So were that path's intermediates, and the reactants' complex and the deepest one where the potential binds them by over 34 kJ/mol, in one whole spin. That functional also gave the harmonic vibrations (by finite differences), the dipoles, the Mayer bond orders and the Hirshfeld charges, whose free atoms are spherical, spin-restricted Hartree–Fock ones.", "energies": "Single points on those structures in def2-TZVPD, with no counterpoise correction. ωB97M-V is the main method, and each molecule has the spin that is lowest in it. Open shells are unrestricted, and so is a singlet saddle, pair's complex or molecule with a partly filled d shell, where ωB97X-D3(BJ) finds that lower. Those states were tested for stability only in that functional, from which the others start. The d⁰ molecules of Cr, Ru and Os were tested too, unless a doubt says otherwise, but are taken as open shells only where all four functionals prefer that by 8 kJ/mol or more, since exact exchange favours it. Other singlet molecules are restricted and untested. r²SCAN has no exact exchange, and usually puts barriers too low. Spin–orbit coupling is left out, but for the levels of free O, OH and halogen atoms, which are from separate first-order PBE0 runs in our DFT code.", "thermal_terms": "Ideal gases at 1 bar, of rigid rotors with unscaled harmonic vibrations, each in one conformer. The entropy of modes under about 100 cm⁻¹ is damped by Grimme's formula. All the methods share these terms.", "rates": "Transition-state theory from the free reactants over each saddle, with Eckart's tunnelling. That is in series with their meeting, as hard spheres 5 Å across, and with the products' parting, by detailed balance with such a meeting (or for a single product, with its falling apart at kT/h). They're forward rates, in the limit of high pressure, with any complex in a steady state. An error of 10 kJ/mol changes one eightfold at 300 °C. The shared entropies' error can be tenfold too, and isn't in the spread."}, "known_errors": ["Against measurements on small molecules, ωB97M-V missed three of our five marks. Its reaction enthalpies are off by 7 kJ/mol on average (8%) in 27 cases with no transition metal, which passed, and by 20 (24%) in 14 with one, which missed. Its 16 rates of abstraction are off threefold on average, which passed. Its 12 other rates are off twentyfold, and their changes between like cases by 106%, which missed. The worst are its only two of transition metals: Ti(NMe2)4 with NH3 is ten million times too slow, for no known reason, and Fe(CO)4 with H2, which changes spin, 20,000 times too fast. Its 20 activation energies are off by 7 kJ/mol (42%), which missed. In that order CCSD(T), which lacks that Ti case, is off by 6%, 16%, elevenfold, eightfold and 21%. Four more cases have no calculated rate. Nearly all the rates are of silanes and germanes, and none is of Mo, W, Ru, Rh or Ir, nor of an exchange between centres, a silylation, an addition to an oxo or a transfer of O.", "In 47 random cases with a rate, most of them small, a separate search from other random starts gave one over ten times higher in 1 (2%), by 300,000 times, and over ten times lower in 2.", "DFT refines only the potential's lowest saddle for a stage, unless that fails. "], "molecules": {"MoO2Cl2": {"spin": "singlet", "charges_e": ["Mo +0.89"], "dipole_D": 1.02, "symmetry_number": 2}, "SiCl(CH3)3": {"spin": "singlet", "reacting_bonds": ["Si–Cl 2.08 Å, order 1.09"], "charges_e": ["Si +0.39"], "dipole_D": 2.32, "symmetry_number": 3}, "MoO(Si(CH3)3(O))Cl3": {"spin": "singlet", "reacting_bonds": ["Mo–Cl 2.31 Å, order 1.01", "Si–O 1.71 Å, order 0.83"], "charges_e": ["Mo +0.88", "Si +0.44"], "dipole_D": 4.74, "symmetry_number": 1}}, "the_parted_bond_in_the_product": "Si–Cl 3.71 Å, order 0.00", "reaction_enthalpy_at_298_K_kJ_mol": {"ωB97M-V": -24.8, "PW6B95-D3(BJ)": -33.9, "PBE0-D3(BJ)": -31.2, "r²SCAN-D4": -35.0, "range": "10.2 kJ/mol, 33% of their mean size", "signs": "agree"}, "of_which_zero_point_kJ_mol": 4.2, "reaction_entropy_at_298_K_J_mol_K": -173.1, "ωB97M-V_reaction_free_energy_at_1_bar_kJ_mol": {"100 °C": 40.9, "200 °C": 59.6, "300 °C": 78.3, "400 °C": 96.9}, "paths": [{"whole_spin": "singlet", "tries": 128, "path": "The lowest found. A lower one may exist.", "stages": [{"saddle_between": "the reactants' complex and the product, by descents on the potential, whose saddle is like this one", "imaginary_mode_cm-1": "193i", "enthalpy_over_the_free_reactants_at_298_K_kJ_mol": {"ωB97M-V": 85.9, "PW6B95-D3(BJ)": 78.2, "PBE0-D3(BJ)": 81.5, "r²SCAN-D4": 79.2, "range": "7.7 kJ/mol, 9% of their mean size", "signs": "agree"}, "of_which_zero_point_kJ_mol": 3.3, "entropy_at_298_K_J_mol_K": -180.9, "parting": ["Si–Cl 2.47 Å, order 0.48"], "forming": ["Mo–Cl 2.49 Å, order 0.65", "Si–O 1.99 Å, order 0.48"], "charge_on_the_first_reactants_atoms_e": -0.07, "structure_Å": "Mo 0.00 0.00 0.00; Cl -1.40 1.32 1.19; Cl -1.38 -1.80 0.23; O 0.43 1.09 -1.28; O 1.32 -0.19 0.96; C 2.18 -0.34 -4.27; H 2.73 0.31 -4.98; H 1.35 -0.80 -4.81; H 2.86 -1.13 -3.94; Si 1.59 0.74 -2.85; C 3.09 1.27 -1.88; H 3.94 1.44 -2.57; H 2.90 2.19 -1.31; H 3.39 0.48 -1.18; C 0.59 2.06 -3.72; H 1.08 2.35 -4.66; H 0.43 2.94 -3.10; H -0.40 1.65 -3.99; Cl 0.87 -1.40 -1.86"}]}], "rates": {"°C": [100, 200, 300, 400], "log10_rate_constant_cm3_per_molecule_and_s": {"ωB97M-V": [-28.0, -25.4, -23.7, -22.4], "PW6B95-D3(BJ)": [-26.9, -24.5, -23.0, -21.8], "PBE0-D3(BJ)": [-27.4, -24.9, -23.3, -22.1], "r²SCAN-D4": [-27.1, -24.7, -23.1, -21.9], "range": [1.1, 0.9, 0.7, 0.6]}, "ωB97M-V_log10_chance_per_collision": [-18.4, -15.9, -14.2, -13.0], "ωB97M-V_limited_at_300_°C_by": "a saddle", "ωB97M-V_tunnelling_factor_at_the_highest_saddle": [1.0, 1.0, 1.0, 1.0]}, "doubts": ["A single product has to lose its energy in collisions, so at a reactor's low pressure the rate can be far lower, or the product may fall apart in another way."], "run_times": ["search over shapes, conformers and spins, with the learned potential OrbMol-v2, 3 runs (5 to 19 atoms): 24 to 127 s each on 4 vCPUs (AMD EPYC).", "ωB97X-D3(BJ) relaxations and vibrations, and single points in four functionals, in PySCF, 2 runs (5 to 14 atoms): 182 to 279 s each on 8 vCPUs (Intel Xeon).", "ωB97X-D3(BJ) relaxations and vibrations, and single points in four functionals, in PySCF (19 atoms): 3,491 s on 16 vCPUs (AMD EPYC).", "search for a reaction's path, with the learned potential OrbMol-v2, 2 runs (19 atoms): 482 to 542 s each on 16 vCPUs (AMD EPYC).", "ωB97X-D3(BJ) saddle search and vibrations, and single points in four functionals, in PySCF (19 atoms): 1,441 s on 16 vCPUs (Intel Xeon)."]}